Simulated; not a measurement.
{"property": "nucleation of a metal on a surface: a small cluster, flat against heaped", "metal": "Sn", "atoms": 5, "substrate": "bare β-Mo₂N(001)", "series": ["Sn clusters on bare β-Mo₂N(001), by the number of atoms", "Clusters of 5 atoms on bare β-Mo₂N(001), by the metal", "Clusters of 5 Sn atoms, by the substrate"], "slab": "The slab was cut from the bulk crystal, with 4 atomic layers. The lowest 2 are held at the bulk's places. Its cell has 96 atoms. In r²SCAN+rVV10 this slab is slightly lower with weak magnetic moments, which may be an artefact of the functional.", "method": "Plane-wave PAW DFT, with a dipole correction, a 3×3 k-mesh and 0.15 eV of Gaussian smearing, from which the energies are extrapolated to none. PBEsol (cutoff 510 eV) chose the structures. r²SCAN+rVV10 (510 eV) and RPBE (510 eV) relaxed those again wherever they give a value, with no wider search. All are on r²SCAN+rVV10's lattice. In the DFT code each final energy had a search for lower electronic states with collinear spins, which doesn't try every magnetic order. There is no spin–orbit, zero-point or thermal term, and no vibrations were calculated. The free atom is in each method's lowest state, which needn't be the real atom's.", "search": "The learned potentials PET-MAD-S v1.6.0 and PET-OMat-S v1.0.0 (with D3) and a third one relaxed 470 random, grown and altered starts, and any that split or came within 4.3 Å of its periodic image was dropped. PBEsol at 450 eV on a 2×2 k-mesh shifted off Γ began to relax 16 of their low structures, and went on with 6, of which 2 had the full settings. A potential also chose some of the relaxations' steps, but every structure here ends on DFT's own forces (at most 0.06 eV/Å, or 0.08 in the other relaxed methods).", "definitions": "A cluster is heaped if an atom sits on top of others, or stands over 1.2 Å above one and clearly further from the slab, so an upright one counts. Any other is called flat, and can be tilted, puckered or even three-dimensional. Either may be a saddle. One under which a bond of the slab has parted counts apart, as reacted. Reactions, alloying and defects weren't searched for. But for their difference, the energies are of the lower of flat and heaped, and a positive binding is a gain.", "known_errors": "This method missed our own marks against measurements. In r²SCAN+rVV10, dimers' binding on metals had a median error of 47% (0.09 eV; always guessing the measured median gives 34%), too strong in 6 of 14, with the right sign in 10 of 11 changes over 0.1 eV. Lone atoms' binding, nearly all on metals, had a median error of 26% (0.53 eV; always guessing the measured median gives 15%), too strong in 21 of 26, with the right sign in 48 of 62 changes over 0.1 eV. Whether the flat cluster of six is the lower gave the observed wetting in 50 of 59 pairs, and wrongly said 'wets' in 9 and 'does not wet' in 0, while guessing that metals alone are wetted gets 50. No nitride, silica or passivated face was among these. A search of twice the effort from another seed, on 25 random pairs of this sort, ended over 0.1 eV lower for 8 of 129 structures and as much higher for 1 (by at most 1.2 eV, or 11% of that one's binding against free atoms). It found 6 forms that the first hadn't, and missed 3. With a denser mesh (and a metal one layer thicker) or a wider sheet, the binding per atom of 12 clusters of four against free atoms moved by at most 0.09 eV (2%). Heaped less flat moved by at most 0.11 eV (10% of its mean size), but for one case whose new search missed the lowest heap, by 2.0 eV.", "doubts": ["Some of these results are doubtful; see the notes after them."], "energies_eV": {"heaped less flat, for the whole cluster (positive if flat is lower)": {"PBEsol": 0.92, "r²SCAN+rVV10": 0.9, "RPBE": 0.73}, "binding per atom, against lone adatoms": {"PBEsol": -0.11, "r²SCAN+rVV10": -0.13, "RPBE": -0.08}, "binding of the last atom, against a lone adatom": {"PBEsol": -0.04, "r²SCAN+rVV10": -0.08, "RPBE": -0.04}, "binding per atom, against free atoms": {"PBEsol": 4.5, "r²SCAN+rVV10": 4.37, "RPBE": 3.44}, "binding against two clusters, of 3 and 2 atoms": {"PBEsol": 0.61, "r²SCAN+rVV10": 0.49, "RPBE": 0.5}}, "agreement_on_the_sign": {"heaped less flat, for the whole cluster (positive if flat is lower)": "all 3 methods agree", "binding per atom, against lone adatoms": "all 3 methods agree"}, "structures_in_PBEsol": {"surface_cell_ang": [[12.01, 0.0], [0.0, 12.01]], "flat": {"shape": "planar", "raised_atoms": 0, "distances_between_neighbours_ang": [3.08, 3.08, 3.09, 3.09], "each_atom's_nearest_in_the_slab_ang": ["Mo 2.83, Mo 2.87, Mo 2.89, Mo 2.92", "Mo 2.83, Mo 2.87, Mo 2.89, Mo 2.92", "N 2.73", "Mo 2.83, Mo 2.87, Mo 2.89, Mo 2.92", "Mo 2.83, Mo 2.87, Mo 2.89, Mo 2.92"], "heights_over_the_clean_slab's_highest_atom_but_H_ang": [1.67, 1.67, 2.36, 1.67, 1.67], "largest_move_of_a_slab_atom_but_H_ang": 0.36, "bader_charge_e": -0.17, "atoms'_Hirshfeld_moments_muB": [0.0, 0.0, 0.0, 0.0, 0.0], "moment_of_the_cell_muB": 0.0, "work_function_eV": 4.46, "binding_within_the_cluster_lifted_off_and_frozen_eV": 9.08, "binding_of_that_frozen_cluster_to_the_slab_eV": 13.42, "distance_to_its_periodic_image_ang": 6.0, "atoms_from_its_middle_ang": ["Sn 0.02 -3.01 -0.14", "Sn 3.01 -0.02 -0.14", "Sn 0.00 0.00 0.55", "Sn -3.01 0.01 -0.14", "Sn -0.01 3.01 -0.14"], "nearest_slab_atoms_ang": ["N 0.00 0.00 -2.17", "Mo -4.44 1.50 -2.08", "Mo 1.50 -4.44 -2.08", "Mo -1.50 4.44 -2.08", "Mo 4.44 -1.50 -2.08", "Mo 1.61 1.61 -2.05", "Mo -1.61 -1.61 -2.05", "Mo -4.49 -1.46 -2.13", "Mo 1.46 4.49 -2.14", "Mo -1.46 -4.49 -2.13", "Mo 4.49 1.46 -2.13", "Mo 1.47 -1.47 -2.15", "Mo -1.47 1.47 -2.15"]}, "heaped": {"shape": "three-dimensional", "raised_atoms": 1, "distances_between_neighbours_ang": [2.83, 2.86, 2.92, 3.03, 3.3, 3.73], "each_atom's_nearest_in_the_slab_ang": ["Mo 2.76, Mo 2.86, Mo 2.90, Mo 2.94", "Mo 2.82, Mo 2.90, Mo 2.90, Mo 2.92", "Mo 3.62", "N 2.49", "Mo 2.75, Mo 2.90, Mo 2.90, Mo 2.91"], "heights_over_the_clean_slab's_highest_atom_but_H_ang": [1.65, 1.69, 3.41, 2.06, 1.65], "largest_move_of_a_slab_atom_but_H_ang": 0.32, "bader_charge_e": -0.13, "atoms'_Hirshfeld_moments_muB": [0.0, 0.0, 0.0, 0.0, 0.0], "moment_of_the_cell_muB": 0.0, "work_function_eV": 4.14, "binding_within_the_cluster_lifted_off_and_frozen_eV": 10.8, "binding_of_that_frozen_cluster_to_the_slab_eV": 10.79, "distance_to_its_periodic_image_ang": 5.9, "atoms_from_its_middle_ang": ["Sn -0.36 2.27 -0.44", "Sn -3.28 -0.69 -0.41", "Sn 1.15 0.66 1.32", "Sn -0.36 -1.43 -0.03", "Sn 2.85 -0.81 -0.44"], "nearest_slab_atoms_ang": ["N -0.23 -0.71 -2.41", "Mo 4.19 -2.25 -2.36", "Mo -1.70 3.75 -2.35", "Mo -4.68 0.76 -2.37", "Mo -1.74 0.75 -2.43", "Mo -1.86 -2.34 -2.33", "Mo 4.28 0.72 -2.44", "Mo 1.41 0.90 -2.28", "Mo -4.72 -2.19 -2.42", "Mo 1.25 -2.21 -2.44", "Mo 1.22 3.77 -2.41"]}}, "lone_adatom": {"binding_against_the_free_atom_eV": {"PBEsol": 4.62, "r²SCAN+rVV10": 4.5, "RPBE": 3.52}, "in_PBEsol": {"each_atom's_nearest_in_the_slab_ang": ["Mo 2.81, Mo 2.81, Mo 2.83, Mo 2.83"], "heights_over_the_clean_slab's_highest_atom_but_H_ang": [1.59], "largest_move_of_a_slab_atom_but_H_ang": 0.08, "bader_charge_e": -0.14, "atoms'_Hirshfeld_moments_muB": [0.0], "moment_of_the_cell_muB": 0.0, "work_function_eV": 4.14}}, "free_atom's_unpaired_electrons": {"PBEsol": 2.0, "r²SCAN+rVV10": 2.0, "RPBE": 2.0}, "clean_slab_in_PBEsol": {"work_function_eV": 3.91}, "other_runs": "Those of the lone adatom, the clean slab and the other references are in this pair's record of two atoms, and each smaller cluster's in its own.", "notes_on_the_results": {"doubts": ["The program questioned the state or energy of the free atom in PBEsol (fractionally_occupied_shell).", "The clean slab is magnetic in r²SCAN+rVV10, which may be an artefact, and the energies there include whatever of that magnetism the metal quenches."]}, "run_times": ["relaxations with a learned potential, and not DFT, 5 runs (101 atoms): 1 to 12 s each on one shared H100.", "search for a cluster's structures on the learned potential PET-MAD-S v1.6.0 (101 atoms): 546 s on 8 vCPUs (Intel Xeon).", "search for a cluster's structures on the learned potential PET-OMat-S v1.0.0 (101 atoms): 442 s on 8 vCPUs (AMD EPYC).", "PBEsol points of a first look at a cluster, in the DFT code, 9 runs (101 atoms): 74 to 350 s each on 8 vCPUs (AMD EPYC, AMD EPYC 9755, Intel Xeon).", "PBEsol points of a first look at a cluster (first steps chosen on PET-MAD-S v1.6.0, corrected to them), in the DFT code, 4 runs (101 atoms): 106 to 423 s each on 8 vCPUs (AMD EPYC, Intel Xeon).", "PBEsol points of a first look at a cluster (first steps chosen on PET-OMat-S v1.0.0, corrected to them), in the DFT code, 3 runs (101 atoms): 100 to 171 s each on 8 vCPUs (AMD EPYC 9755, Intel Xeon).", "PBEsol points that relax a cluster (first steps chosen on PET-MAD-S v1.6.0, corrected to them), in the DFT code, 3 runs (101 atoms): 174 to 791 s each on 8 vCPUs (AMD EPYC, Intel Xeon).", "PBEsol points that relax a cluster (first steps chosen on PET-OMat-S v1.0.0, corrected to them), in the DFT code, 2 runs (101 atoms): 60 to 215 s each on 8 vCPUs (AMD EPYC).", "PBEsol points that relax a cluster, in the DFT code (101 atoms): 105 s on 8 vCPUs (AMD EPYC).", "PBEsol points that relax a cluster, with the search for lower states (first steps chosen on PET-OMat-S v1.0.0, corrected to them), in the DFT code (101 atoms): 448 s on 32 vCPUs (AMD EPYC).", "PBEsol points that relax a cluster, with the search for lower states, in the DFT code (101 atoms): 366 s on 32 vCPUs (AMD EPYC).", "r²SCAN+rVV10 points that relax a cluster, with the search for lower states (first steps chosen on PET-OMat-S v1.0.0, corrected to them), in the DFT code (101 atoms): 712 s on 32 vCPUs (AMD EPYC).", "RPBE points that relax a cluster, with the search for lower states (first steps chosen on PET-OMat-S v1.0.0, corrected to them), in the DFT code (101 atoms): 520 s on 32 vCPUs (AMD EPYC).", "PBEsol single points of a cluster lifted off its slab, with the search for lower states, in the DFT code, 2 runs (5 atoms): 96 to 154 s each on 8 vCPUs (Intel Xeon).", "r²SCAN+rVV10 points that relax a cluster, with the search for lower states, in the DFT code (101 atoms): 3,540 s on 32 vCPUs (Intel Xeon).", "RPBE points that relax a cluster, with the search for lower states, in the DFT code (101 atoms): 867 s on 32 vCPUs (AMD EPYC)."]}